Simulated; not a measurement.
{"material": "Fm-3m Li₃Sb(110) on P2₁/c XeF₄(10-2)", "family": "junctions of semiconductors and insulators", "design": {"substrate": "XeF4", "film": "Li3Sb", "fit": 1}, "method": "Our DFT code. r²SCAN+rVV10 with PAW at 480 eV and a dipole correction, on two stoichiometric slabs that meet at one interface, in vacuum. A metal's slab is about 12 Å thick, and another's about 18 to 22 Å, or less in the densest crystals. The learned potential PET-MAD, with D3, thins the strained film, relaxes each slab's far face, and searches the placings of a few stored endings. It moves a magnetic metal, and some other magnets, only as a whole, and those thin as a usual metal does. For up to three pairs of endings, DFT then relaxes up to 6 Å on each side of the interface, with the rest of the film rigid, and the same atoms of each slab alone. The values are those of the pair with the highest work of separation less the cost of its two cuts, which is the potential's less what the bare slabs gain in DFT. Band edges are the unstrained bulk crystals' in HSE06, plus spin–orbit shifts from r²SCAN in VASP where an element is as heavy as Cu (in a magnet, only with Se, Br, Te or I). They are lined up by the atoms' potentials in each slab's middle, and followed to the interface along any field there. Where a metal's carriers enter r²SCAN's own bands, they are read just behind the relaxed atoms. The crystals were relaxed once beforehand in VASP's r²SCAN+rVV10, and PET-MAD ranked their faces.", "check_against_measurements": {"summary": "The valence offsets were compared with published measurements on 103 pairs, whatever face was measured, and the conduction offsets on 40, many of them derived from measured gaps. They were 0.91 and 0.93 eV off (root mean square). Half of the valence offsets were within 0.38 eV, but 19 missed by over 1 eV, and the worst by 3.9 eV. Sorted afterwards, those with a face that is said to be made neutral by a partly filled plane, or with a warning of a field, did no better than predicting no change, and those with a gap of over 6 eV were about 1.2 eV off. The work and the dipole are unchecked. About a fifth of the library was added after this comparison: most of its magnets, ordered alloys and semimetals, every crystal of over 24 atoms, and those with Pr, Nd or a noble gas.", "properties": {"valence offset": {"bar": "missed, with a mean error in a change of 0.92 eV, against a bar of 0.35 and 1.76 for predicting no change", "least_change_taken_as_resolved": "0.95 eV"}, "conduction offset": {"bar": "missed, with a mean error in a change of 0.70 eV, against a bar of 0.35 and 1.42 for predicting no change", "least_change_taken_as_resolved": "0.95 eV"}}}, "known_limit": "Our DFT code often warns that a k-mesh, which is shifted off Γ, lacks the crystal's symmetry. For 107 bulk crystals with that warning, the HSE06 gaps were within 0.1 eV of VASP's. Its effect on the slabs is untested.", "no_result": "In the learned potential PET-MAD the two crystals' atoms mix at once, so the search found no abrupt interface.", "run_times": ["r²SCAN+rVV10 potentials and edges of a bulk crystal in our DFT code, 2 runs (4 to 10 atoms): 6 to 11 s each on 16 vCPUs (AMD EPYC).", "HSE06 band edges of a bulk crystal in our DFT code, 2 runs (4 to 10 atoms): 6 to 10 s each on 16 vCPUs (AMD EPYC)."]}